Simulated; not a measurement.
{"film": "amorphous InGaZnO₄ (cooled at 270 K/ps)", "defect": "two H in an oxygen vacancy", "series": "Pairs of H in oxygen vacancies in amorphous InGaZnO₄ (cooled at 270 K/ps), from site to site", "method": "Plane-wave PAW DFT in our DFT code, at the one k-point (¼, ¼, ¼) and at the film's own fixed lattice. r²SCAN found the structures, with the middle of a smooth cutoff at 330 eV in the searches and then at 540 eV. HSE06, DD-PBE0 and HISS are single points at those structures, at 510 eV. DD-PBE0 has 1/ε∞ = 0.279 of exact exchange, by the film's calculated ε∞, and HISS is a double range-separated hybrid. An even number of electrons was relaxed without spin, and then tested for a lower magnetic state in r²SCAN, but in the hybrids only at saddles with a narrow gap. \"HSE06, relaxed\" is no single point, but has each structure converged again in HSE06. At each charge DFT relaxed starting structures about the site, and for a full shell that stayed there a learned potential proposed more. The lowest form at the site was taken, which needn't be the lowest in the cell. Where hops were searched, it then settled, step by step, into any lower minimum that it reaches with its electrons kept, either over less than 0.2 eV or, if that minimum is no hop away, by a way no higher than its lowest hop. Values are for the settled form unless they say otherwise. At charge 0 only forms with both H on metals were searched, and others may lie lower. At +2, which was searched less widely, the pair is H₂, or one H on metal with a hydroxyl near it. A hop moves an O or H by over 1.5 Å to another site, or changes what an H is bonded to. It keeps any trapped electrons at every minimum and saddle on its way, and in r²SCAN has a barrier back of at least 0.15 eV. Its barrier is r²SCAN's highest saddle over the start, with no zero-point energy or correction for images. Where it has several, those within 0.1 eV of that one were tested too, and some lower ones, as where its prefactor is large. Its rate adds the waiting time over any of them that lengthens the wait by a quarter or more in some method. An untested one may still be the slowest. A rate is along that one way, and counts no time in any minimum but the start. A hop's end may fall further. A single hop may be undone, so these aren't the activation energies of diffusion. Climbing-image nudged elastic bands (NEBs) ran towards the likeliest neighbouring minima. A saddle was sought at each hump, and any that converged was relaxed down both sides, until saddles, or NEBs with no hump, joined the two ends, or a few rounds had run. The lowest hops found are given, with each sort of end in turn. Rates are from harmonic transition-state theory with quantum modes and no thermal expansion, times Skodje and Truhlar's tunnelling factor for a parabolic barrier. A prefactor is one saddle's rate divided by exp(−barrier/kT), so it includes the zero-point energy, which the barrier leaves out. Every method's rate has r²SCAN's prefactor, in which any other mode within 15 cm⁻¹ of zero counts as 15. The modes are the whole cell's, at the lower cutoff. Structures and charges are r²SCAN's. In, Ga and Zn count as bonded to O within 2.65, 2.35 and 2.5 Å, and to H within 2.45, 2.2 and 2.25. A bond to O is broken or made if it passes that by 0.15 Å on both sides. Coordinates are in Å from the O, the vacant site, the H or the middle of two H.", "film's_making": "The film is modelled by 8 cubic, periodic and stoichiometric cells of 168 atoms, with no surface and no hydrogen of their own. A learned potential cooled each from a melt, at 270 K/ps from 1,900 to 700 K, at no pressure. r²SCAN relaxed the cells to zero pressure, though a cube keeps a shear stress of about 1 GPa, and aged them: it put a vacancy (neutral, and +2) or a proton at each O, or a hydride beside each metal atom, relaxed, undid that and relaxed again, and kept any form that was over 0.04 eV lower with no O–O or metal–metal bond. A wider search can still find lower ones. A sputtered or ALD film isn't made so, and its structure may differ.", "known_errors": "At 34 sites r²SCAN's search was repeated with twice the effort and another seed. Of their 50 lowest barriers, 37 stayed within 0.05 eV. The rest moved by a median of 24%, and three several-fold, mostly as the defect began in another form. At the full cutoff and with opposite finite differences, 12 hops' r²SCAN prefactors moved by 0.08 of a decade (root mean square; 20%), but the harmonic approximation itself wasn't tested. Converged again in cells eight times as large, in r²SCAN at the lower cutoff, 61 barriers moved by 0.10 eV (root mean square; 12% of their mean), and most where the defect rearranges the film widely. Nine more had saddles whose filled level lay over r²SCAN's conduction edge or within 0.3 eV of it, and at least four of those ionised. Even with their electrons kept at the defect, the nine fell by 25% on average (17% in HSE06 at those structures), and two by over 75%. At the same structures, 31 r²SCAN barriers differed in VASP by 0.05 eV (root mean square; 6%). Against the RPA at the same structures, 36 barriers of defects with H were on average 12% lower in r²SCAN, and 7 to 8% in HSE06 and DD-PBE0, while HISS's scattered by 12%. For 24 of bare vacancies, the root mean square difference was 5% in HSE06 and DD-PBE0, 10% in r²SCAN and 14% in HISS.", "lab_check": "We found no measured barrier or rate that is known to be this defect's, so these values are unchecked. Models of films' anneals and transistors' drift that were built on like calculations have missed their tests against measurements.", "cell": {"atoms": "In24 Ga24 Zn24 O96", "side_Å": 12.91, "film's_density_g/cm³": 5.75}, "site": "cell 6, site 118 (In2Ga), an O that was chosen at random, apart from its cell's others", "charges": [{"charge": "0", "start": {"vacant_O_site_in_the_perfect_film": {"its_metals_(and_how_many_O_each_has)": "Ga at 1.82 Å (4 O), In at 2.14 Å (6 O), In at 2.32 Å (5 O)", "Bader_charge_e": -1.28, "electron's_potential_energy_over_the_mean_at_O_eV": -0.15}, "hydrogen_is": "two H on metals", "hydrogen": [{"nearest_O_Å": 2.461, "its_metals": "Ga at 1.52 Å (3 O)", "other_H_Å": 2.441, "Bader_charge_e": -0.36}, {"nearest_O_Å": 2.534, "its_metals": "In at 1.78 Å (5 O), Zn at 1.89 Å (3 O)", "other_H_Å": 2.441, "Bader_charge_e": -0.42}]}, "search": "61 relaxations at neighbouring places, 26 NEBs and 25 saddles", "ionising": "It can give electrons to the conduction band, as it becomes one H on metal and a hydroxyl. In r²SCAN the lowest such way found has its top 0.75 eV over the start. That is only an upper bound, and has no rate, since the band lies well over its true edge at this k-point. That way is lower than any hop that was found at this charge, so in r²SCAN it would probably ionise first.", "hops": [{"hop": "from two H on metals to one H on metal and a hydroxyl", "saddles_on_the_way": 5, "H_moves_Å": [1.98, 0.53], "film's_change": {"furthest_move": "Zn by 1.38 Å", "move_over_0.5_Å": "6 Zn, 7 O, 1 Ga and 1 In", "bonds_broken": "6 In–O, 2 Ga–O and 5 Zn–O", "bonds_made": "1 In–O, 2 Ga–O and 6 Zn–O"}, "saddle": {"its_unstable_mode_moves_most": "H", "hydrogen": [{"nearest_O_Å": 1.317, "next_O_Å": 2.59, "between_those_O_Å": 2.89, "nearest_O's_metals": "In at 2.12 Å (5 O), In at 2.13 Å (5 O), In at 2.21 Å (5 O)", "its_metals": "Ga at 1.73 Å (3 O)", "other_H_Å": 3.558, "Bader_charge_e": 0.16}, {"nearest_O_Å": 2.508, "its_metals": "In at 1.75 Å (5 O)", "other_H_Å": 3.558, "Bader_charge_e": -0.41}], "atoms_within_3.5_Å_of_the_moving_H_xyz": "H 0.00 0.00 0.00; O 0.35 -0.19 1.25; Ga 0.62 0.44 -1.56; O 2.50 0.11 -0.65; In 2.19 -1.35 0.84; In 0.69 1.73 2.08; O -2.55 -1.13 0.75; In -1.23 -1.05 2.39; O 1.16 2.29 -1.71; O 1.26 -2.91 -0.19; O -1.14 -2.14 -2.25; O -1.45 1.60 2.53; O -2.81 1.92 0.25", "imaginary_wavenumber_cm⁻¹": 1192}, "end": {"hydrogen_is": "one H on metal and a hydroxyl", "hydrogen": [{"nearest_O_Å": 1.011, "next_O_Å": 2.67, "between_those_O_Å": 2.87, "nearest_O's_metals": "In at 2.17 Å (5 O), In at 2.17 Å (6 O), In at 2.28 Å (5 O)", "other_H_Å": 4.221, "Bader_charge_e": 0.51}, {"nearest_O_Å": 2.511, "its_metals": "In at 1.75 Å (5 O), In at 2.31 Å (6 O)", "other_H_Å": 4.221, "Bader_charge_e": -0.41}], "trapped_electrons": {"of_the_highest_filled_level": "Ga with 3 O has 32% (and gains 0.95 e)"}}, "end_over_the_start_eV": {"r²SCAN": 0.79, "HSE06": 0.72, "DD-PBE0": 0.76, "HISS": 0.92}, "barrier_eV": {"r²SCAN": 1.03, "HSE06": 1.02, "DD-PBE0": 1.07, "HISS": 1.27, "HSE06, relaxed": 1.02}, "barrier's_range_across_methods": {"eV": 0.25, "percent_of_their_mean": 23}, "zero-point_change_eV": -0.15, "rates": {"100 °C": {"prefactor_THz": 25000.0, "log10_of_the_rate_per_second": {"r²SCAN": 2.5, "HSE06": 2.6, "DD-PBE0": 2.0, "HISS": -0.8, "HSE06, relaxed": 2.7}, "range_in_decades": 3.4, "H's_rate_over_D's": 2.8}, "250 °C": {"prefactor_THz": 8400.0, "log10_of_the_rate_per_second": {"r²SCAN": 6.0, "HSE06": 6.1, "DD-PBE0": 5.6, "HISS": 3.7, "HSE06, relaxed": 6.1}, "range_in_decades": 2.4, "H's_rate_over_D's": 2.1}, "400 °C": {"prefactor_THz": 5100.0, "log10_of_the_rate_per_second": {"r²SCAN": 8.0, "HSE06": 8.1, "DD-PBE0": 7.7, "HISS": 6.2, "HSE06, relaxed": 8.1}, "range_in_decades": 1.9, "H's_rate_over_D's": 1.8}}, "notes": ["At the end, in r²SCAN, the highest filled level lies over the conduction edge or within 0.3 eV of it, so in a larger cell the band may take its electrons.", "At the end, relaxing in HSE06 led to another structure, with a move of 0.6 Å, so that has no value.", "Its prefactor is unusually large, as the modes are much softer at the saddle. The harmonic rate may be too high, or another of its saddles may limit it."]}, {"hop": "H moves among the metals", "saddles_on_the_way": 2, "H_moves_Å": [0.87, 2.83], "film's_change": {"furthest_move": "O by 1.13 Å", "move_over_0.5_Å": "5 O, 5 Zn, 3 In and 1 Ga", "bonds_broken": "3 In–O, 1 Ga–O and 3 Zn–O", "bonds_made": "4 In–O, 1 Ga–O and 4 Zn–O"}, "saddle": {"its_unstable_mode_moves_most": "H", "hydrogen": [{"nearest_O_Å": 2.285, "its_metals": "Ga at 1.52 Å (3 O)", "other_H_Å": 2.354, "Bader_charge_e": -0.36}, {"nearest_O_Å": 2.327, "its_metals": "Zn at 1.77 Å (3 O), In at 1.95 Å (4 O)", "other_H_Å": 2.354, "Bader_charge_e": -0.46}], "atoms_within_3.5_Å_of_the_moving_H_xyz": "H 0.00 0.00 0.00; Zn 0.73 0.02 -1.61; In -0.57 1.75 0.66; O -0.43 1.62 -1.61; H -0.97 -1.55 1.48; Ga 0.22 -0.97 2.21; O 0.45 0.89 2.37; O 1.71 -1.66 -1.07; O -2.62 1.66 0.20; In -2.30 -2.18 -0.62; O 2.05 -1.31 2.21; Zn 2.62 -2.14 0.55; In -2.58 1.22 -2.00", "imaginary_wavenumber_cm⁻¹": 194}, "end": {"hydrogen_is": "two H on metals", "hydrogen": [{"nearest_O_Å": 2.478, "its_metals": "Ga at 1.56 Å (3 O), In at 2.39 Å (5 O)", "other_H_Å": 3.007, "Bader_charge_e": -0.4}, {"nearest_O_Å": 2.419, "its_metals": "In at 1.87 Å (4 O), Zn at 1.89 Å (3 O)", "other_H_Å": 3.007, "Bader_charge_e": -0.42}]}, "end_over_the_start_eV": {"r²SCAN": 0.85, "HSE06": 0.88, "DD-PBE0": 0.9, "HISS": 0.97}, "barrier_eV": {"r²SCAN": 1.09, "HSE06": 1.14, "DD-PBE0": 1.15, "HISS": 1.23, "HSE06, relaxed": 1.13}, "barrier's_range_across_methods": {"eV": 0.13, "percent_of_their_mean": 12}, "zero-point_change_eV": -0.06, "rates": {"100 °C": {"prefactor_THz": 20.0, "log10_of_the_rate_per_second": {"r²SCAN": -1.4, "HSE06": -2.1, "DD-PBE0": -2.3, "HISS": -3.3, "HSE06, relaxed": -1.9}, "range_in_decades": 1.8, "H's_rate_over_D's": 1.4}, "250 °C": {"prefactor_THz": 16.0, "log10_of_the_rate_per_second": {"r²SCAN": 2.7, "HSE06": 2.2, "DD-PBE0": 2.1, "HISS": 1.4, "HSE06, relaxed": 2.3}, "range_in_decades": 1.3, "H's_rate_over_D's": 1.3}, "400 °C": {"prefactor_THz": 14.0, "log10_of_the_rate_per_second": {"r²SCAN": 5.0, "HSE06": 4.6, "DD-PBE0": 4.5, "HISS": 4.0, "HSE06, relaxed": 4.7}, "range_in_decades": 1.0, "H's_rate_over_D's": 1.3}}, "notes": ["At the end, relaxing in HSE06 led to another structure, with a move of 0.8 Å, so that has no value."]}, {"hop": "from two H on metals to H₂", "saddles_on_the_way": 3, "H_moves_Å": [0.89, 2.35], "film's_change": {"furthest_move": "O by 1.71 Å", "move_over_0.5_Å": "5 O, 5 Zn and 1 In", "bonds_broken": "4 In–O, 1 Ga–O and 5 Zn–O", "bonds_made": "2 In–O, 2 Ga–O and 6 Zn–O"}, "saddle": {"its_unstable_mode_moves_most": "H", "hydrogen": [{"nearest_O_Å": 2.651, "its_metals": "Ga at 1.68 Å (4 O)", "other_H_Å": 0.984, "Bader_charge_e": -0.25}, {"nearest_O_Å": 2.519, "its_metals": "In at 1.91 Å (4 O)", "other_H_Å": 0.984, "Bader_charge_e": -0.04}], "atoms_within_3.5_Å_of_the_moving_H_xyz": "H 0.00 0.00 0.00; H 0.20 0.00 0.96; In -0.73 -1.19 -1.30; Ga 1.83 -0.03 1.36; O 2.43 -0.51 -0.41; Zn 1.87 0.52 -1.86; O -0.17 -2.69 0.12; O -1.17 2.43 -0.22; O -2.46 -1.02 0.78; O 2.09 1.83 1.29; In 0.89 2.98 0.03; O -2.44 0.16 -1.95; O 0.99 2.21 -1.98; In -1.22 1.89 -2.39", "imaginary_wavenumber_cm⁻¹": 572}, "end": {"hydrogen_is": "H₂", "hydrogen": [{"nearest_O_Å": 2.157, "other_H_Å": 0.755, "Bader_charge_e": 0.07}, {"nearest_O_Å": 2.561, "its_metals": "Ga at 2.14 Å (4 O)", "other_H_Å": 0.755, "Bader_charge_e": -0.08}], "trapped_electrons": {"of_the_highest_filled_level": "In with 4 O has 19% (and gains 0.67 e), Zn with 3 O has 12% (and gains 0.25 e)", "closest_of_those_metals": "In–Zn at 2.74 Å, against 3.71 in the perfect film"}}, "end_over_the_start_eV": {"r²SCAN": 0.88, "HSE06": 0.95, "DD-PBE0": 1.04, "HISS": 1.33, "HSE06, relaxed": 0.92}, "barrier_eV": {"r²SCAN": 1.56, "HSE06": 1.65, "DD-PBE0": 1.73, "HISS": 1.99, "HSE06, relaxed": 1.64}, "barrier's_range_across_methods": {"eV": 0.43, "percent_of_their_mean": 25}, "zero-point_change_eV": -0.12, "rates": {"100 °C": {"prefactor_THz": 3100.0, "log10_of_the_rate_per_second": {"HSE06": -6.8, "DD-PBE0": -7.9, "HISS": -11.3, "HSE06, relaxed": -6.6}, "range_in_decades": 4.7, "H's_rate_over_D's": 2.0}, "250 °C": {"prefactor_THz": 1500.0, "log10_of_the_rate_per_second": {"HSE06": -0.7, "DD-PBE0": -1.5, "HISS": -4.0, "HSE06, relaxed": -0.6}, "range_in_decades": 3.4, "H's_rate_over_D's": 1.7}, "400 °C": {"prefactor_THz": 1100.0, "log10_of_the_rate_per_second": {"HSE06": 2.7, "DD-PBE0": 2.1, "HISS": 0.2, "HSE06, relaxed": 2.8}, "range_in_decades": 2.6, "H's_rate_over_D's": 1.5}}, "notes": ["At the saddle, in r²SCAN, the highest filled level lies over the conduction edge or within 0.3 eV of it, so in a larger cell the band may take its electrons.", "At the end, in r²SCAN, the highest filled level lies over the conduction edge or within 0.3 eV of it, so in a larger cell the band may take its electrons.", "Its prefactor is unusually large, as the modes are much softer at the saddle. The harmonic rate may be too high, or another of its saddles may limit it."]}]}], "note_on_the_runs": "A run of rough relaxations has up to four, with the time of all and the steps of the longest.", "run_times": ["rough r²SCAN relaxations of a search, in our DFT code, 16 runs (169 atoms): 302 to 682 s each on 8 vCPUs (AMD EPYC).", "rough r²SCAN bands, with their saddles and descents, in our DFT code, 26 runs (169 atoms): 80 to 2,649 s each on 8 vCPUs (AMD EPYC).", "r²SCAN saddle search and single point, in our DFT code, 4 runs (169 atoms): 258 to 902 s each on 8 vCPUs (AMD EPYC).", "single points in HSE06, DD-PBE0, HISS, with the search for lower states, in our DFT code, 2 runs (169 atoms): 50 to 116 s each on one H100.", "HSE06 saddle search and single point, in our DFT code (169 atoms): 42 s on one H100.", "r²SCAN relaxation and single point, in our DFT code, 3 runs (169 atoms): 178 to 249 s each on 8 vCPUs (AMD EPYC).", "HSE06 relaxation and single point, in our DFT code (169 atoms): 29 s on one H100.", "the whole cell's rough r²SCAN force constants, by finite differences, in our DFT code, 3 runs (169 atoms): 162 to 205 s each on one H200.", "the whole cell's rough r²SCAN force constants, by finite differences, in our DFT code (169 atoms): 228 s on one H100.", "single points in HSE06, DD-PBE0, HISS, with the search for lower states, in our DFT code, 4 runs (169 atoms): 42 to 94 s each on one H200.", "HSE06 saddle search and single point, in our DFT code, 2 runs (169 atoms): 29 to 32 s each on one H200.", "HSE06 relaxation and single point, in our DFT code, 2 runs (169 atoms): 22 to 24 s each on one H200."]}